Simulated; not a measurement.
{"series": "Ordered monolayers: R = benzyl; bare TiN(100); 4.48 molecules per nm²", "what_changes": "the head", "about": "These values are gathered from the members' own records, and the series may have further members that aren't given here. A pair of members is compared in the methods that have both. The methods disagree on it if two put it in opposite orders, each by more than any stated margin, and it's otherwise too close to tell if one is within that margin. Signs are counted likewise. A percentage is null where the mean size is within the margin. Agreement between methods doesn't show that they're right.", "quantities": [{"quantity": "the energy of the equation, per molecule, in eV", "methods_and_checks": ["Plane-wave PAW DFT in VASP 6.6.1, at 0 K with no vibrations. rev-vdW-DF2 relaxed the structures, and r²SCAN+rVV10, optB88-vdW and BEEF-vdW are single points on those. These calculations missed our marks against measured monolayers, as their changes of work function are off by 69 to 87%, mostly too negative, and their energies are unchecked. A second, harder search of 55 random layers found a packing over 0.1 eV lower for 3 of them, by up to 0.3 eV (16%). It moved their changes of work function, which depend strongly on the packing, by about 0.14 eV (12%) on average, and by up to 1.6 eV."], "members": [{"member": "R–COOH → RCOO* + ½ H₂", "rev-vdW-DF2": -2.64, "r²SCAN+rVV10": -2.94, "optB88-vdW": -2.99, "BEEF-vdW": -2.28}, {"member": "R–PO(OH)₂ → RPO₃H* + ½ H₂", "rev-vdW-DF2": -3.36, "r²SCAN+rVV10": -3.73, "optB88-vdW": -3.75, "BEEF-vdW": -2.74}, {"member": "R–SH → RS* + ½ H₂", "rev-vdW-DF2": -1.49, "r²SCAN+rVV10": -1.67, "optB88-vdW": -1.74, "BEEF-vdW": -1.12}], "agreement": {"margin": 0.1, "all methods": {"on_each_member's_sign": {"agree": 3, "disagree": 0}, "on_each_pair's_order": {"agree": 3, "disagree": 0}}, "r²SCAN+rVV10 against rev-vdW-DF2": {"on_each_member's_sign": {"agree": 3, "disagree": 0}, "on_each_pair's_order": {"agree": 3, "disagree": 0}, "mean_difference": -0.283, "mean_absolute_difference_as_percent_of_the_mean_size": 11.3, "mean_absolute_difference_in_changes_between_members_as_percent_of_their_mean_size": 10.2}, "optB88-vdW against rev-vdW-DF2": {"on_each_member's_sign": {"agree": 3, "disagree": 0}, "on_each_pair's_order": {"agree": 3, "disagree": 0}, "mean_difference": -0.33, "mean_absolute_difference_as_percent_of_the_mean_size": 13.2, "mean_absolute_difference_in_changes_between_members_as_percent_of_their_mean_size": 7.5}, "BEEF-vdW against rev-vdW-DF2": {"on_each_member's_sign": {"agree": 3, "disagree": 0}, "on_each_pair's_order": {"agree": 3, "disagree": 0}, "mean_difference": 0.45, "mean_absolute_difference_as_percent_of_the_mean_size": 18.0, "mean_absolute_difference_in_changes_between_members_as_percent_of_their_mean_size": 13.9}}}, {"quantity": "the change of work function, in eV", "methods_and_checks": ["Plane-wave PAW DFT in VASP 6.6.1, at 0 K with no vibrations. rev-vdW-DF2 relaxed the structures, and r²SCAN+rVV10, optB88-vdW and BEEF-vdW are single points on those. These calculations missed our marks against measured monolayers, as their changes of work function are off by 69 to 87%, mostly too negative, and their energies are unchecked. A second, harder search of 55 random layers found a packing over 0.1 eV lower for 3 of them, by up to 0.3 eV (16%). It moved their changes of work function, which depend strongly on the packing, by about 0.14 eV (12%) on average, and by up to 1.6 eV."], "members": [{"member": "R–COOH → RCOO* + ½ H₂", "rev-vdW-DF2": 0.27, "r²SCAN+rVV10": 0.4, "optB88-vdW": 0.32, "BEEF-vdW": 0.42}, {"member": "R–PO(OH)₂ → RPO₃H* + ½ H₂", "rev-vdW-DF2": 0.59, "r²SCAN+rVV10": 0.74, "optB88-vdW": 0.63, "BEEF-vdW": 0.71}, {"member": "R–SH → RS* + ½ H₂", "rev-vdW-DF2": 1.17, "r²SCAN+rVV10": 1.4, "optB88-vdW": 1.21, "BEEF-vdW": 1.32}], "agreement": {"margin": 0.3, "all methods": {"on_each_member's_sign": {"agree": 2, "disagree": 0, "too_close_to_tell": 1}, "on_each_pair's_order": {"agree": 2, "disagree": 0, "too_close_to_tell": 1}}, "r²SCAN+rVV10 against rev-vdW-DF2": {"on_each_member's_sign": {"agree": 2, "disagree": 0, "too_close_to_tell": 1}, "on_each_pair's_order": {"agree": 3, "disagree": 0}, "mean_difference": 0.17, "mean_absolute_difference_as_percent_of_the_mean_size": 25.1, "mean_absolute_difference_in_changes_between_members_as_percent_of_their_mean_size": 11.1}, "optB88-vdW against rev-vdW-DF2": {"on_each_member's_sign": {"agree": 2, "disagree": 0, "too_close_to_tell": 1}, "on_each_pair's_order": {"agree": 3, "disagree": 0}, "mean_difference": 0.0433, "mean_absolute_difference_as_percent_of_the_mean_size": 6.4, "mean_absolute_difference_in_changes_between_members_as_percent_of_their_mean_size": 1.1}, "BEEF-vdW against rev-vdW-DF2": {"on_each_member's_sign": {"agree": 2, "disagree": 0, "too_close_to_tell": 1}, "on_each_pair's_order": {"agree": 2, "disagree": 0, "too_close_to_tell": 1}, "mean_difference": 0.14, "mean_absolute_difference_as_percent_of_the_mean_size": 20.7, "mean_absolute_difference_in_changes_between_members_as_percent_of_their_mean_size": 3.3}}}]}